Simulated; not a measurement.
{"subject": "Diffusion of Y along the Σ11 (113)[1-10] symmetric tilt boundary of Rh (fcc)", "series": ["Solutes and the host's own atoms diffusing along the Σ11 (113)[1-10] symmetric tilt boundary of Rh (fcc), in which the moving element changes", "Diffusion of Y along grain boundaries of Rh (fcc), in which the boundary changes", "Diffusion of Y along the Σ11 (113)[1-10] symmetric tilt boundary of metals, in which the host changes"], "method": "Plane-wave PAW r²SCAN, at a cutoff of 450 eV, with no spin–orbit coupling, zero-point energy, tunnelling or entropy. The periodic cell has 168 sites and one defect, 8.9 Å from its images. Its size is fixed, as are the atoms at its second boundary, 13.9 Å away. The perfect crystal's cell has 108 sites, and meshes that are about as dense. A learned potential proposed the defect's forms and the hops between them, some of several atoms at once, within about 4.5 Å of the boundary. An optimiser of ours then relaxed on r²SCAN's forces the forms that might be lowest, and the forms and saddles of the lowest routes, aiming at 0.03 eV/Å, on 5 k-points and with a Gaussian smearing of 0.25 eV. Those runs had no spin. It passed by those of the host's hops that the potential, corrected by the case's DFT results, put about 0.3 eV or more under their route's top. Hops in which atoms pass from site to site in a ring round the cell were left out. Each relaxed hop was traced from end to end, in steps that move no atom by more than about 1 Å, so a short one may have no points but its ends and its top. No frequencies were calculated. Each energy is a single point on 24 k-points, with a search for lower electronic states, extrapolated from a smearing of 0.15 eV. There the program solves a few k-points and interpolates to the rest, and the search's trials take a coarser mesh. The other methods are such single points on r²SCAN's deciding structures, on 24 k-points, scaled to their own volume of Rh: PBEsol (360 eV, lengths × 0.9943) and RPBE (360 eV, lengths × 1.0142). Lengths, charges and moments are r²SCAN's. A route is a chain of hops that carries Y on without end, at least partly along the named direction, and its migration barrier is its highest point over that defect's lowest form. A guest and its vacancy or extra atom travel together, within about half the cell's width, so routes on which they part are left out. Each activation energy counts from the lowest state in its own cell, so where the boundary binds the mover it can have a higher one than the crystal and still carry more. An activation energy adds the cost of forming that defect from the lowest state of Y in the same cell, with the host's atoms taken from or given to the perfect crystal.", "known_errors": "In random cases without a gap, a second search, twice as hard and on another potential, changed the easiest direction's value by 0.03 eV on average (2% of the mean value), and by over 0.1 eV in 4 of 32, and the other direction's by 0.02 eV on average (1% of the mean value), and by over 0.1 eV in 3 of 32. In tests, mostly of metals' grain boundaries, a new search in a cell of about twice the area changed the easiest direction's value by 0.15 eV on average (8% of the mean value), and by over 0.1 eV in 7 of 12, and the other direction's by 0.13 eV on average (6% of the mean value), and by over 0.1 eV in 3 of 11. One ordered boundary or interface at 0 K isn't a real one, which is more disordered and has many routes.", "lab_check": "This sort missed its lab check, of activation energies in metals. Differences between guests in one metal were off by 0.41 eV, or 148% of their measured size. Differences between metals' self-diffusion were off by 0.50 eV, or 54% of their measured size. Most guests' measurements are of the triple product, which includes segregation, and were compared with the route's top over the guest in the perfect crystal. The median of three of our higher-energy boundaries stood for a polycrystal. Each was taken in its easiest direction, though a real polycrystal needs the harder ones too.", "clean_boundary": {"method": "r²SCAN", "crystal": "fcc", "sigma": 11, "disorientation_deg": 50.48, "energy_J_m2": 0.515, "excess_volume_A": 0.12, "work_of_separation_J_m2": 4.86, "roomiest_hole_radius_A": 2.05, "roomiest_hole_radius_in_the_bulk_A": 1.9, "repeat_in_coincidence_cells": 1, "found_by": "A search of 3,020 trials on interatomic potentials, ranked by the learned PET-MAD, varied the grains' slide, the boundary's number of atoms and its repeat, at the crystal's composition. r²SCAN relaxed the lowest candidates, and this is the lowest of those that ended soundly, or the simplest that ties with it."}, "in_the_perfect_crystal": [{"defect": "Y on a site", "searched": {"PET-MAD": {"starts": 5, "forms": 1}, "r²SCAN": {"forms": 1}}, "forms": [{"form": "A", "Y": {"neighbours_A": {"Rh": [2.76, 2.76, 2.76, 2.76, 2.76, 2.76, 2.76, 2.76, 2.76, 2.76, 2.76, 2.76]}, "next_atom_beyond_those_A": 3.78, "Voronoi_volume_A3": 14.8, "from_the_nearest_Rh_site_A": 0.0, "Bader_charge_e": 1.58}, "over_the_lowest_form_eV": {"r²SCAN": 0.0}}], "lowest_form_over_the_lowest_state_of_Y_here_eV": {"r²SCAN": 0.0, "PBEsol": 0.0, "RPBE": 0.0}}, {"defect": "Y in place of Rh, with one Rh vacancy", "searched": {"PET-MAD": {"starts": 20, "forms": 4, "paths": 8}, "r²SCAN": {"forms": 2, "paths": 2}}, "forms": [{"form": "A", "Y": {"neighbours_A": {"Rh": [2.67, 2.67, 2.67, 2.67, 2.77, 2.77, 2.89, 2.89, 2.89, 2.89, 3.01]}, "next_atom_beyond_those_A": 3.52, "Voronoi_volume_A3": 16.8, "from_the_nearest_Rh_site_A": 0.33, "Bader_charge_e": 1.62}, "emptiest_Rh_site_before_it_was_emptied": {"neighbours_A": {"Rh": [2.69, 2.69, 2.69, 2.69, 2.69, 2.69, 2.69, 2.69, 2.69, 2.69, 2.69, 2.69]}, "next_atom_beyond_those_A": 3.8, "Voronoi_volume_A3": 13.7}, "nearest_atom_to_that_site_now_A": 2.36, "Y_to_that_A": 2.36, "over_the_lowest_form_eV": {"r²SCAN": 0.0}}, {"form": "B", "Y": {"neighbours_A": {"Rh": [2.75, 2.75, 2.75, 2.76, 2.76, 2.76, 2.76, 2.77, 2.77, 2.77, 2.78, 2.78]}, "next_atom_beyond_those_A": 3.77, "Voronoi_volume_A3": 14.9, "from_the_nearest_Rh_site_A": 0.02, "Bader_charge_e": 1.59}, "emptiest_Rh_site_before_it_was_emptied": {"neighbours_A": {"Rh": [2.69, 2.69, 2.69, 2.69, 2.69, 2.69, 2.69, 2.69, 2.69, 2.69, 2.69, 2.69]}, "next_atom_beyond_those_A": 3.8, "Voronoi_volume_A3": 13.7}, "nearest_atom_to_that_site_now_A": 2.59, "Y_to_that_A": 4.64, "over_the_lowest_form_eV": {"r²SCAN": 0.48}}], "lowest_form_over_the_lowest_state_of_Y_here_eV": {"r²SCAN": 1.33, "PBEsol": 1.53, "RPBE": 1.24}, "main_hops": [{"hop": 1, "between_forms": ["A", "A"], "atoms_that_move_A": [["Y", 2.03]], "Y_at_the_top": {"neighbours_A": {"Rh": [2.54, 2.54, 2.54, 2.54]}, "next_atom_beyond_those_A": 3.0, "Voronoi_volume_A3": 18.3, "Bader_charge_e": 1.64}, "top_over_its_two_ends_eV": {"r²SCAN": [0.45, 0.45]}, "top_over_the_lowest_form_eV": {"r²SCAN": 0.45}}, {"hop": 2, "between_forms": ["A", "B"], "atoms_that_move_A": [["Rh", 2.55]], "Rh_at_the_top": {"neighbours_A": {"Rh": [2.45, 2.47, 2.48, 2.48]}, "next_atom_beyond_those_A": 2.87, "Voronoi_volume_A3": 17.2, "Bader_charge_e": -0.01}, "top_over_its_two_ends_eV": {"r²SCAN": [1.8, 1.32]}, "top_over_the_lowest_form_eV": {"r²SCAN": 1.8}}], "lowest_route_in_any_direction": {"hops_in_a_repeat": 7, "repeat_A": 2.69, "highest_hop": 2, "migration_barrier_eV": {"r²SCAN": 1.8, "PBEsol": 1.94, "RPBE": 1.66}}}, {"defect": "Y as an interstitial, or on a site beside an interstitial Rh atom", "not_calculated": "The learned potential put this defect's forms, and any routes that it found, over 1 eV above another's."}], "at_the_boundary": [{"defect": "Y on a site", "searched": {"PET-MAD": {"starts": 20, "forms": 4}, "r²SCAN": {"forms": 1}}, "forms": [{"form": "A", "Y": {"height_A": 0.0, "neighbours_A": {"Rh": [2.73, 2.73, 2.79, 2.79, 2.79, 2.79, 2.79, 2.79, 2.88, 2.88, 2.88, 2.88]}, "next_atom_beyond_those_A": 3.72, "Voronoi_volume_A3": 15.9, "from_the_nearest_Rh_site_A": 0.12, "Bader_charge_e": 1.62}, "over_the_lowest_form_eV": {"r²SCAN": 0.0}}], "lowest_form_over_the_lowest_state_of_Y_here_eV": {"r²SCAN": 0.12, "PBEsol": 0.0, "RPBE": 0.09}}, {"defect": "Y in place of Rh, with one Rh vacancy", "searched": {"PET-MAD": {"starts": 103, "forms": 73, "paths": 270}, "r²SCAN": {"forms": 13, "paths": 11, "further_tops_looked_at": 3}}, "forms": [{"form": "A", "Y": {"height_A": 0.0, "neighbours_A": {"Rh": [2.61, 2.71, 2.71]}, "next_atom_beyond_those_A": 2.99, "Voronoi_volume_A3": 19.3, "from_the_nearest_Rh_site_A": 1.27, "Bader_charge_e": 1.75}, "emptiest_Rh_site_before_it_was_emptied": {"height_A": 1.27, "neighbours_A": {"Rh": [2.53, 2.65, 2.65, 2.65, 2.65, 2.66, 2.69, 2.69, 2.74, 2.74, 2.74]}, "next_atom_beyond_those_A": 3.69, "Voronoi_volume_A3": 14.1}, "nearest_atom_to_that_site_now_A": 1.27, "Y_to_that_A": 1.27, "over_the_lowest_form_eV": {"r²SCAN": 0.0}}, {"form": "B", "Y": {"height_A": 0.17, "neighbours_A": {"Rh": [2.6, 2.69, 2.69, 2.82, 2.83, 2.88, 2.88, 3.1, 3.11, 3.17, 3.17]}, "next_atom_beyond_those_A": 3.41, "Voronoi_volume_A3": 18.3, "from_the_nearest_Rh_site_A": 0.53, "Bader_charge_e": 1.68}, "emptiest_Rh_site_before_it_was_emptied": {"height_A": 1.27, "neighbours_A": {"Rh": [2.53, 2.65, 2.65, 2.65, 2.65, 2.66, 2.69, 2.69, 2.74, 2.74, 2.74]}, "next_atom_beyond_those_A": 3.69, "Voronoi_volume_A3": 14.1}, "nearest_atom_to_that_site_now_A": 2.21, "Y_to_that_A": 2.21, "over_the_lowest_form_eV": {"r²SCAN": 1.18}}, {"form": "C", "Y": {"height_A": 1.29, "neighbours_A": {"Rh": [2.64, 2.66, 2.68, 2.68, 2.69, 2.85, 2.94, 2.94, 2.97, 3.09]}, "next_atom_beyond_those_A": 3.42, "Voronoi_volume_A3": 17.7, "from_the_nearest_Rh_site_A": 0.4, "Bader_charge_e": 1.63}, "emptiest_Rh_site_before_it_was_emptied": {"height_A": 2.33, "neighbours_A": {"Rh": [2.65, 2.65, 2.66, 2.69, 2.69, 2.7, 2.7, 2.7, 2.71, 2.71, 2.72, 2.72]}, "next_atom_beyond_those_A": 3.78, "Voronoi_volume_A3": 13.8}, "nearest_atom_to_that_site_now_A": 2.27, "Y_to_that_A": 2.27, "over_the_lowest_form_eV": {"r²SCAN": 1.62}}, {"form": "D", "Y": {"height_A": 1.14, "neighbours_A": {"Rh": [2.56, 2.76, 2.79, 2.79, 2.79, 2.8, 2.8, 2.8, 2.8, 2.8, 2.8]}, "next_atom_beyond_those_A": 3.59, "Voronoi_volume_A3": 15.7, "from_the_nearest_Rh_site_A": 0.13, "Bader_charge_e": 1.59}, "emptiest_Rh_site_before_it_was_emptied": {"height_A": 1.27, "neighbours_A": {"Rh": [2.53, 2.65, 2.65, 2.65, 2.65, 2.66, 2.69, 2.69, 2.74, 2.74, 2.74]}, "next_atom_beyond_those_A": 3.69, "Voronoi_volume_A3": 14.1}, "nearest_atom_to_that_site_now_A": 2.46, "Y_to_that_A": 4.63, "over_the_lowest_form_eV": {"r²SCAN": 2.0}}, {"form": "E", "Y": {"height_A": 1.14, "neighbours_A": {"Rh": [2.56, 2.76, 2.76, 2.77, 2.78, 2.78, 2.79, 2.79, 2.8, 2.8, 2.8]}, "next_atom_beyond_those_A": 3.59, "Voronoi_volume_A3": 15.5, "from_the_nearest_Rh_site_A": 0.13, "Bader_charge_e": 1.58}, "emptiest_Rh_site_before_it_was_emptied": {"height_A": 1.27, "neighbours_A": {"Rh": [2.53, 2.65, 2.65, 2.65, 2.65, 2.66, 2.69, 2.69, 2.74, 2.74, 2.74]}, "next_atom_beyond_those_A": 3.69, "Voronoi_volume_A3": 14.1}, "nearest_atom_to_that_site_now_A": 2.41, "Y_to_that_A": 3.62, "over_the_lowest_form_eV": {"r²SCAN": 2.02}}, {"form": "F", "Y": {"height_A": 1.15, "neighbours_A": {"Rh": [2.57, 2.76, 2.78, 2.78, 2.79, 2.8, 2.8, 2.81, 2.81, 2.82, 2.82]}, "next_atom_beyond_those_A": 3.57, "Voronoi_volume_A3": 15.8, "from_the_nearest_Rh_site_A": 0.13, "Bader_charge_e": 1.6}, "emptiest_Rh_site_before_it_was_emptied": {"height_A": 2.33, "neighbours_A": {"Rh": [2.65, 2.65, 2.66, 2.69, 2.69, 2.7, 2.7, 2.7, 2.71, 2.71, 2.72, 2.72]}, "next_atom_beyond_those_A": 3.78, "Voronoi_volume_A3": 13.8}, "nearest_atom_to_that_site_now_A": 2.49, "Y_to_that_A": 4.63, "over_the_lowest_form_eV": {"r²SCAN": 2.15}}], "lowest_form_over_the_lowest_state_of_Y_here_eV": {"r²SCAN": 0.0, "PBEsol": 0.03, "RPBE": 0.0}, "main_hops": [{"hop": 1, "between_forms": ["A", "E"], "atoms_that_move_A": [["Rh", 2.65], ["Y", 1.14]], "Y_at_the_top": {"height_A": 1.06, "neighbours_A": {"Rh": [2.52, 2.69, 2.73, 2.75, 2.79, 2.8, 2.81, 2.83, 2.84, 2.88, 2.89]}, "next_atom_beyond_those_A": 3.4, "Voronoi_volume_A3": 15.7, "Bader_charge_e": 1.59}, "top_over_its_two_ends_eV": {"r²SCAN": [2.64, 0.62]}, "top_over_the_lowest_form_eV": {"r²SCAN": 2.64}}, {"hop": 2, "between_forms": ["B", "D"], "atoms_that_move_A": [["Rh", 2.68], ["Y", 2.13]], "Y_at_the_top": {"height_A": 0.89, "neighbours_A": {"Rh": [2.47, 2.67, 2.7, 2.83, 2.83, 2.97, 3.02, 3.03, 3.04, 3.07, 3.15]}, "next_atom_beyond_those_A": 3.41, "Voronoi_volume_A3": 17.5, "Bader_charge_e": 1.66}, "top_over_its_two_ends_eV": {"r²SCAN": [1.8, 0.98]}, "top_over_the_lowest_form_eV": {"r²SCAN": 2.98}}, {"hop": 3, "between_forms": ["one that isn't listed", "one that isn't listed"], "atoms_that_move_A": [["Rh", 2.72]], "Rh_at_the_top": {"height_A": 0.6, "neighbours_A": {"Rh": [2.34, 2.45, 2.54]}, "next_atom_beyond_those_A": 2.79, "Voronoi_volume_A3": 18.2, "Bader_charge_e": -0.02}, "top_over_the_lowest_form_eV": {"r²SCAN": 3.03}}, {"hop": 4, "between_forms": ["D", "C"], "atoms_that_move_A": [["Rh", 2.49]], "Rh_at_the_top": {"height_A": 1.77, "neighbours_A": {"Rh": [2.47, 2.51, 2.51, 2.52]}, "next_atom_beyond_those_A": 2.89, "Voronoi_volume_A3": 17.0, "Bader_charge_e": -0.06}, "top_over_its_two_ends_eV": {"r²SCAN": [1.06, 1.44]}, "top_over_the_lowest_form_eV": {"r²SCAN": 3.06}}, {"hop": 5, "between_forms": ["F", "C"], "atoms_that_move_A": [["Rh", 2.54]], "Rh_at_the_top": {"height_A": 2.3, "neighbours_A": {"Rh": [2.48, 2.5, 2.51, 2.52, 2.79, 2.84, 2.92, 2.96], "Y": [3.1]}, "next_atom_beyond_those_A": 3.49, "Voronoi_volume_A3": 17.2, "Bader_charge_e": -0.05}, "top_over_its_two_ends_eV": {"r²SCAN": [0.97, 1.5]}, "top_over_the_lowest_form_eV": {"r²SCAN": 3.12}}], "lowest_route_along_[1-10]": {"hops_in_a_repeat": 5, "repeat_A": {"[1-10]": 2.69, "[33-2]": 0.0}, "highest_hop": 1, "migration_barrier_eV": {"r²SCAN": 2.64, "PBEsol": 2.71, "RPBE": 2.43}}, "lowest_route_along_[33-2]": {"hops_in_a_repeat": 11, "repeat_A": {"[1-10]": 1.34, "[33-2]": 4.46}, "highest_hop": 5, "migration_barrier_eV": {"r²SCAN": 3.12, "PBEsol": 3.31, "RPBE": 2.89}}}, {"defect": "Y as an interstitial, or on a site beside an interstitial Rh atom", "not_calculated": "The learned potential put this defect's forms, and any routes that it found, over 1 eV above another's."}], "result": {"in the perfect crystal": {"carried_in_r²SCAN_by": "Y in place of Rh, with one Rh vacancy", "activation_energy_eV": {"r²SCAN": 3.13, "PBEsol": 3.47, "RPBE": 2.9}}, "along [1-10]": {"carried_in_r²SCAN_by": "Y in place of Rh, with one Rh vacancy", "activation_energy_eV": {"r²SCAN": 2.64, "PBEsol": 2.74, "RPBE": 2.43}}, "along [33-2]": {"carried_in_r²SCAN_by": "Y in place of Rh, with one Rh vacancy", "activation_energy_eV": {"r²SCAN": 3.12, "PBEsol": 3.34, "RPBE": 2.89}}, "segregation_energy_eV_negative_if_bound": {"r²SCAN": -0.73, "PBEsol": -0.63, "RPBE": -0.66}, "easiest_top_over_the_lowest_state_in_the_perfect_crystal_eV": {"r²SCAN": 1.91, "PBEsol": 2.11, "RPBE": 1.77}, "easiest_direction_less_the_perfect_crystal_eV": {"r²SCAN": -0.49, "PBEsol": -0.73, "RPBE": -0.47}, "agreement": "The methods agree on the sign. In r²SCAN, PBEsol and RPBE the activation energy is lower along the boundary. They span 0.26 eV, or 36% of the largest.", "with_the_segregation_energy_counted": {"about": "That difference plus the segregation energy is the change in the activation energy of the flux of Y, while it's dilute and in equilibrium with the perfect crystal. A strongly bound one soon fills its sites, and then gains less.", "easiest_direction_less_the_perfect_crystal_eV": {"r²SCAN": -1.22, "PBEsol": -1.36, "RPBE": -1.14}, "agreement": "The methods agree on the sign. In r²SCAN, PBEsol and RPBE that flux has a lower activation energy along the boundary. They span 0.22 eV, or 16% of the largest."}, "log10_rates": {"about": "The common logarithm of (kT/h) exp(−E/kT), per second, with that activation energy as E. The prefactor is assumed, and entropies and correlation are left out, so it may be off by a few powers of ten.", "at_100_C": {"easiest direction": {"r²SCAN": -22.8, "PBEsol": -24.1, "RPBE": -19.9, "spread": 4.2}, "perfect crystal": {"r²SCAN": -29.4, "PBEsol": -34.0, "RPBE": -26.3, "spread": 7.7}}, "at_400_C": {"easiest direction": {"r²SCAN": -6.6, "PBEsol": -7.4, "RPBE": -5.0, "spread": 2.4}, "perfect crystal": {"r²SCAN": -10.3, "PBEsol": -12.8, "RPBE": -8.6, "spread": 4.2}}}}, "structures": {"of": "Y in place of Rh, with one Rh vacancy, at the boundary, relaxed in r²SCAN", "cell_A": [[9.4061, 4.4566, 0.0], [0.0, 8.9132, 0.0], [0.0, 0.0, 27.7499]], "boundary_at_z_A": 13.87, "symbols": "Rh Rh Rh Rh Rh Rh Rh Rh Rh Rh Rh Rh Rh Rh Rh Rh Rh Rh Rh Rh Rh Rh Rh Rh Rh Rh Rh Rh Rh Rh Rh Rh Rh Rh Rh Rh Rh Rh Rh Rh Rh Rh Rh Rh Rh Rh Rh Rh Rh Rh Rh Rh Rh Rh Rh Rh Rh Rh Rh Rh Rh Rh Rh Rh Rh Rh Rh Rh Rh Rh Rh Rh Rh Rh Rh Rh Rh Rh Rh Rh Rh Rh Rh Rh Rh Rh Rh Rh Rh Rh Rh Rh Rh Rh Rh Rh Rh Rh Rh Rh Rh Rh Rh Rh Rh Rh Rh Rh Rh Rh Rh Rh Rh Rh Rh Rh Rh Rh Rh Rh Rh Rh Rh Rh Rh Rh Rh Rh Rh Rh Rh Rh Rh Rh Rh Rh Rh Rh Rh Rh Rh Rh Rh Rh Rh Rh Rh Rh Rh Rh Rh Rh Rh Rh Rh Rh Rh Rh Rh Rh Rh Rh Rh Rh Rh Rh Y", "lowest_form_A": [[1.34, 3.24, 0.0], [2.69, 1.21, 1.27], [2.69, 1.21, 26.48], [2.69, 7.7, 0.0], [4.03, 5.67, 1.27], [4.03, 5.67, 26.48], [4.03, 12.15, 0.0], [5.38, 10.12, 1.27], [5.38, 10.12, 26.48], [5.38, 7.7, 0.0], [6.72, 5.67, 1.27], [6.72, 5.67, 26.48], [6.72, 12.15, 0.0], [8.06, 10.12, 1.27], [8.06, 10.12, 26.48], [8.06, 7.7, 0.0], [9.41, 5.67, 1.27], [9.41, 5.67, 26.48], [9.41, 12.15, 0.0], [10.75, 10.12, 1.27], [10.75, 10.12, 26.48], [2.69, 3.65, 2.33], [1.34, 1.63, 3.51], [1.34, 4.05, 4.65], [2.68, 2.03, 5.8], [1.34, 0.01, 6.95], [1.34, 2.44, 8.1], [2.68, 0.42, 9.24], [2.66, 2.84, 10.41], [1.34, 0.86, 11.6], [2.82, 1.1, 13.87], [1.34, 0.86, 16.15], [2.66, 2.84, 17.34], [2.68, 0.42, 18.51], [1.34, 2.44, 19.65], [1.34, 0.01, 20.8], [2.68, 2.03, 21.96], [1.34, 4.05, 23.1], [1.34, 1.63, 24.24], [2.69, 3.65, 25.42], [4.03, 8.11, 2.33], [2.69, 6.08, 3.51], [2.69, 8.51, 4.65], [4.03, 6.48, 5.79], [2.68, 4.46, 6.94], [2.69, 6.89, 8.09], [4.03, 4.86, 9.24], [4.03, 7.29, 10.35], [2.66, 5.24, 11.57], [2.72, 7.72, 12.58], [4.0, 5.66, 13.87], [2.72, 7.72, 15.17], [2.66, 5.24, 16.18], [4.03, 7.29, 17.39], [4.03, 4.86, 18.51], [2.69, 6.89, 19.66], [2.68, 4.46, 20.8], [4.03, 6.48, 21.96], [2.69, 8.51, 23.1], [2.69, 6.08, 24.24], [4.03, 8.1, 25.42], [5.37, 12.56, 2.33], [4.03, 10.54, 3.51], [4.03, 12.97, 4.65], [5.36, 10.94, 5.8], [4.02, 8.92, 6.94], [4.03, 11.35, 8.09], [5.37, 9.32, 9.23], [5.37, 11.75, 10.36], [4.03, 9.75, 11.52], [4.05, 12.14, 12.61], [5.42, 10.13, 13.87], [4.05, 12.14, 15.14], [4.03, 9.75, 16.22], [5.37, 11.75, 17.39], [5.37, 9.32, 18.52], [4.03, 11.35, 19.66], [4.02, 8.92, 20.81], [5.36, 10.94, 21.95], [4.03, 12.97, 23.1], [4.03, 10.54, 24.24], [5.37, 12.56, 25.42], [6.72, 8.11, 2.33], [5.38, 6.08, 3.51], [5.37, 8.51, 4.65], [6.72, 6.48, 5.8], [5.37, 4.46, 6.94], [5.37, 6.89, 8.08], [6.72, 4.86, 9.23], [6.72, 7.3, 10.36], [5.36, 5.27, 11.55], [5.36, 7.71, 12.6], [6.67, 5.68, 13.87], [5.36, 7.71, 15.15], [5.36, 5.27, 16.2], [6.72, 7.3, 17.39], [6.72, 4.86, 18.52], [5.37, 6.89, 19.67], [5.37, 4.46, 20.81], [6.72, 6.48, 21.95], [5.37, 8.51, 23.1], [5.38, 6.08, 24.24], [6.72, 8.11, 25.42], [8.06, 12.56, 2.33], [6.72, 10.54, 3.51], [6.72, 12.97, 4.65], [8.06, 10.94, 5.79], [6.72, 8.91, 6.94], [6.72, 11.34, 8.08], [8.07, 9.32, 9.24], [8.06, 11.75, 10.35], [6.73, 9.73, 11.55], [6.73, 12.17, 12.6], [8.09, 10.12, 13.87], [6.73, 12.17, 15.15], [6.73, 9.73, 16.2], [8.06, 11.75, 17.4], [8.06, 9.32, 18.51], [6.72, 11.34, 19.67], [6.72, 8.91, 20.81], [8.06, 10.94, 21.96], [6.72, 12.97, 23.1], [6.72, 10.54, 24.24], [8.06, 12.56, 25.42], [9.4, 8.11, 2.33], [8.06, 6.09, 3.51], [8.06, 8.51, 4.65], [9.41, 6.48, 5.8], [8.07, 4.46, 6.94], [8.07, 6.89, 8.09], [9.41, 4.88, 9.24], [9.43, 7.3, 10.41], [8.06, 5.29, 11.52], [8.04, 7.68, 12.61], [9.26, 5.56, 13.87], [8.04, 7.68, 15.14], [8.06, 5.29, 16.22], [9.43, 7.3, 17.34], [9.41, 4.87, 18.51], [8.07, 6.89, 19.66], [8.07, 4.46, 20.81], [9.41, 6.48, 21.96], [8.06, 8.51, 23.1], [8.06, 6.09, 24.24], [9.4, 8.11, 25.42], [10.75, 12.56, 2.33], [9.4, 10.54, 3.51], [9.4, 12.96, 4.65], [10.75, 10.94, 5.8], [9.41, 8.92, 6.94], [9.41, 11.35, 8.09], [10.75, 9.32, 9.26], [10.75, 11.74, 10.38], [9.43, 9.7, 11.57], [9.37, 12.18, 12.58], [10.75, 10.44, 13.87], [9.37, 12.18, 15.17], [9.43, 9.7, 16.18], [10.75, 11.74, 17.37], [10.75, 9.32, 18.49], [9.41, 11.35, 19.66], [9.41, 8.92, 20.8], [10.75, 10.94, 21.95], [9.4, 12.97, 23.1], [9.4, 10.54, 24.24], [10.75, 12.56, 25.42], [1.34, 3.37, 13.87]], "top_of_the_easiest_route_A": [[1.34, 3.24, 0.0], [2.69, 1.21, 1.27], [2.69, 1.21, 26.48], [2.69, 7.7, 0.0], [4.03, 5.67, 1.27], [4.03, 5.67, 26.48], [4.03, 12.15, 0.0], [5.38, 10.12, 1.27], [5.38, 10.12, 26.48], [5.38, 7.7, 0.0], [6.72, 5.67, 1.27], [6.72, 5.67, 26.48], [6.72, 12.15, 0.0], [8.06, 10.12, 1.27], [8.06, 10.12, 26.48], [8.06, 7.7, 0.0], [9.41, 5.67, 1.27], [9.41, 5.67, 26.48], [9.41, 12.15, 0.0], [10.75, 10.12, 1.27], [10.75, 10.12, 26.48], [2.68, 3.65, 2.32], [1.33, 1.63, 3.51], [1.33, 4.05, 4.65], [2.66, 2.02, 5.79], [1.32, -0.0, 6.94], [1.32, 2.43, 8.1], [2.66, 0.4, 9.22], [2.67, 2.82, 10.38], [1.32, 0.75, 11.52], [2.77, 1.07, 13.86], [1.39, 0.9, 16.15], [2.75, 2.85, 17.51], [2.72, 0.43, 18.54], [1.36, 2.45, 19.68], [1.36, 0.01, 20.82], [2.7, 2.03, 21.97], [1.36, 4.06, 23.11], [1.35, 1.63, 24.25], [2.69, 3.65, 25.43], [4.02, 8.1, 2.32], [2.68, 6.08, 3.51], [2.67, 8.5, 4.64], [4.01, 6.48, 5.78], [2.66, 4.45, 6.94], [2.66, 6.88, 8.07], [4.0, 4.86, 9.24], [4.0, 7.3, 10.34], [2.68, 5.27, 11.55], [2.65, 7.68, 12.6], [4.0, 5.65, 13.9], [2.74, 7.73, 15.17], [2.75, 5.38, 16.29], [4.08, 7.35, 17.41], [4.08, 4.9, 18.53], [2.71, 6.91, 19.68], [2.71, 4.47, 20.82], [4.05, 6.49, 21.96], [2.7, 8.52, 23.11], [2.7, 6.09, 24.24], [4.04, 8.11, 25.42], [5.37, 12.56, 2.33], [4.02, 10.54, 3.5], [4.01, 12.96, 4.64], [5.35, 10.94, 5.79], [4.0, 8.91, 6.93], [4.02, 11.34, 8.07], [5.34, 9.31, 9.23], [5.32, 11.75, 10.4], [3.99, 9.74, 11.56], [4.02, 12.14, 12.8], [5.4, 10.13, 13.89], [2.22, 12.2, 15.12], [4.05, 9.81, 16.19], [5.38, 11.77, 17.37], [5.41, 9.35, 18.53], [4.07, 11.36, 19.69], [4.05, 8.93, 20.82], [5.39, 10.95, 21.97], [4.05, 12.97, 23.11], [4.04, 10.55, 24.25], [5.38, 12.56, 25.43], [6.71, 8.1, 2.33], [5.37, 6.08, 3.5], [5.36, 8.5, 4.64], [6.7, 6.48, 5.79], [5.35, 4.45, 6.93], [5.34, 6.88, 8.07], [6.68, 4.85, 9.23], [6.66, 7.28, 10.34], [5.33, 5.25, 11.57], [5.29, 7.69, 12.61], [6.66, 5.64, 13.9], [5.4, 7.72, 15.15], [5.38, 5.26, 16.2], [6.75, 7.3, 17.38], [6.76, 4.87, 18.52], [5.41, 6.91, 19.68], [5.4, 4.47, 20.82], [6.74, 6.5, 21.95], [5.39, 8.52, 23.11], [5.38, 6.09, 24.24], [6.72, 8.11, 25.43], [8.05, 12.56, 2.33], [6.7, 10.54, 3.51], [6.7, 12.96, 4.64], [8.04, 10.93, 5.79], [6.69, 8.91, 6.93], [6.68, 11.34, 8.08], [8.02, 9.31, 9.22], [8.01, 11.77, 10.35], [6.67, 9.72, 11.54], [6.7, 12.14, 12.63], [8.08, 10.09, 13.88], [6.7, 12.16, 15.16], [6.73, 9.75, 16.2], [8.09, 11.74, 17.38], [8.09, 9.32, 18.51], [6.75, 11.36, 19.67], [6.74, 8.93, 20.82], [8.07, 10.95, 21.95], [6.74, 12.98, 23.11], [6.73, 10.55, 24.25], [8.07, 12.56, 25.42], [9.4, 8.11, 2.33], [8.05, 6.08, 3.5], [8.05, 8.51, 4.64], [9.39, 6.48, 5.79], [8.04, 4.45, 6.93], [8.01, 6.88, 8.05], [9.38, 4.86, 9.22], [9.35, 7.28, 10.34], [8.04, 5.27, 11.54], [7.9, 7.67, 12.6], [9.28, 5.53, 13.88], [8.1, 7.69, 15.14], [8.09, 5.28, 16.21], [9.47, 7.31, 17.35], [9.44, 4.88, 18.51], [8.1, 6.91, 19.66], [8.09, 4.47, 20.81], [9.43, 6.5, 21.96], [8.08, 8.52, 23.11], [8.07, 6.09, 24.25], [9.41, 8.11, 25.42], [10.74, 12.56, 2.33], [9.39, 10.54, 3.51], [9.39, 12.96, 4.64], [10.73, 10.93, 5.79], [9.38, 8.91, 6.94], [9.37, 11.33, 8.08], [10.72, 9.3, 9.25], [10.72, 11.7, 10.35], [9.33, 9.76, 11.5], [9.36, 12.13, 12.6], [10.77, 10.24, 13.93], [9.42, 12.16, 15.17], [9.47, 9.69, 16.18], [10.78, 11.78, 17.39], [10.77, 9.34, 18.52], [9.43, 11.36, 19.67], [9.42, 8.93, 20.82], [10.76, 10.95, 21.96], [9.42, 12.98, 23.1], [9.41, 10.55, 24.24], [10.75, 12.56, 25.42], [1.18, 3.23, 12.82]]}, "run_times": ["search for forms and paths on the learned potential PET-MAD, 13 runs (107 to 168 atoms): 2 to 3,439 s each on 8 vCPUs (AMD EPYC, Intel Xeon).", "search for forms and paths on the learned potential PET-MAD, 2 runs (167 to 169 atoms): 2,426 to 6,451 s each on 16 vCPUs (AMD EPYC, Intel Xeon).", "force constants on the learned potential PET-MAD, from which DFT's optimiser starts, 10 runs (167 to 168 atoms): 43 to 213 s each on 8 vCPUs (AMD EPYC, Intel Xeon).", "r²SCAN relaxations of forms, paths and saddles in the DFT code, 11 runs (167 to 168 atoms): 18 to 86 s each on one H100.", "r²SCAN single point, with a search for lower electronic states, in the DFT code, 17 runs (107 to 168 atoms): 35 to 85 s each on one H100.", "PBEsol stresses of the perfect crystal, for its lattice, in the DFT code (1 atoms): 6 s on 16 vCPUs (AMD EPYC).", "PBEsol single point, with a search for lower electronic states, in the DFT code, 6 runs (167 to 168 atoms): 32 to 47 s each on one H100.", "RPBE stresses of the perfect crystal, for its lattice, in the DFT code (1 atoms): 5 s on 16 vCPUs (AMD EPYC).", "RPBE single point, with a search for lower electronic states, in the DFT code, 5 runs (167 to 168 atoms): 34 to 42 s each on one H100.", "r²SCAN single point, with a search for lower electronic states, in the DFT code, 2 runs (108 to 168 atoms): 39 to 84 s each on one H200.", "RPBE single point, with a search for lower electronic states, in the DFT code (168 atoms): 39 s on one H200.", "r²SCAN relaxations of forms, paths and saddles in the DFT code, 5 runs (107 to 108 atoms): 275 to 682 s each on 8 vCPUs (AMD EPYC 9755).", "PBEsol single point, with a search for lower electronic states, in the DFT code, 4 runs (107 to 108 atoms): 139 to 369 s each on 8 vCPUs (AMD EPYC, AMD EPYC 9755).", "RPBE single point, with a search for lower electronic states, in the DFT code, 4 runs (107 to 108 atoms): 259 to 465 s each on 8 vCPUs (AMD EPYC, AMD EPYC 9755)."]}